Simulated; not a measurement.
{"reaction": "AlCl3 + Al(N(CH3)2)3 → Al(N(CH3)2)Cl2 + Al(N(CH3)2)2Cl", "what": "Exchange of ligands in the gas: Cl on Al changes places with N(CH3)2 on the Al of Al(N(CH3)2)3.", "about": "One reaction of two uncharged molecules in the gas. The first is a precursor for atomic layer or chemical vapour deposition, a fragment of one or the product of its earlier exchanges, and the other a co-reactant, etchant, by-product or radical that it may meet. Such reactions run where doses overlap, and are only analogues of those on a surface. The reaction was listed by rule, so the same pair may react faster in another way, and its molecules may never have been made. Each is taken as a monomer, though some, such as BH3 and many of Al's, dimerise. Formulas show which atoms are joined, and no multiple bonds.", "method": {"program": "PySCF 2.15.1, in Gaussian basis sets with density fitting. Elements beyond Kr have scalar-relativistic core potentials, and lighter ones no relativity.", "search": "The learned potential OrbMol-v2 searched each molecule's shapes, conformers and spins. It sought the path from random guesses with the bonds half made, and by drawing the free molecules together, and followed each saddle down on both sides. Isomers of one complex are taken to interconvert freely.", "structures": "The lowest few forms of each molecule and the lowest path's saddles were relaxed in ωB97X-D3(BJ), in def2-TZVP with def2-SVP on C and H. So were that path's intermediates, and the reactants' complex and the deepest one where the potential binds them by over 34 kJ/mol, in one whole spin. That functional also gave the harmonic vibrations (by finite differences), the dipoles, the Mayer bond orders and the Hirshfeld charges, whose free atoms are spherical, spin-restricted Hartree–Fock ones.", "energies": "Single points on those structures in def2-TZVPD, with no counterpoise correction. ωB97M-V is the main method, and each molecule has the spin that is lowest in it. Open shells are unrestricted, and so is a singlet saddle, pair's complex or molecule with a partly filled d shell, where ωB97X-D3(BJ) finds that lower. Those states were tested for stability only in that functional, from which the others start. The d⁰ molecules of Cr, Ru and Os were tested too, unless a doubt says otherwise, but are taken as open shells only where all four functionals prefer that by 8 kJ/mol or more, since exact exchange favours it. Other singlet molecules are restricted and untested. r²SCAN has no exact exchange, and usually puts barriers too low. Spin–orbit coupling is left out, but for the levels of free O, OH and halogen atoms, which are from separate first-order PBE0 runs in our DFT code.", "thermal_terms": "Ideal gases at 1 bar, of rigid rotors with unscaled harmonic vibrations, each in one conformer. The entropy of modes under about 100 cm⁻¹ is damped by Grimme's formula. All the methods share these terms.", "rates": "Transition-state theory from the free reactants over each saddle, with Eckart's tunnelling. That is in series with their meeting, as hard spheres 5 Å across, and with the products' parting, by detailed balance with such a meeting (or for a single product, with its falling apart at kT/h). They're forward rates, in the limit of high pressure, with any complex in a steady state. An error of 10 kJ/mol changes one eightfold at 300 °C. The shared entropies' error can be tenfold too, and isn't in the spread."}, "known_errors": ["Against measurements on small molecules, ωB97M-V missed three of our five marks. Its reaction enthalpies are off by 7 kJ/mol on average (8%) in 27 cases with no transition metal, which passed, and by 20 (24%) in 14 with one, which missed. Its 16 rates of abstraction are off threefold on average, which passed. Its 12 other rates are off twentyfold, and their changes between like cases by 106%, which missed. The worst are its only two of transition metals: Ti(NMe2)4 with NH3 is ten million times too slow, for no known reason, and Fe(CO)4 with H2, which changes spin, 20,000 times too fast. Its 20 activation energies are off by 7 kJ/mol (42%), which missed. In that order CCSD(T), which lacks that Ti case, is off by 6%, 16%, elevenfold, eightfold and 21%. Four more cases have no calculated rate. Nearly all the rates are of silanes and germanes, and none is of Mo, W, Ru, Rh or Ir, nor of an exchange between centres, a silylation, an addition to an oxo or a transfer of O.", "In 47 random cases with a rate, most of them small, a separate search from other random starts gave one over ten times higher in 1 (2%), by 300,000 times, and over ten times lower in 2.", "DFT refines only the potential's lowest saddle for a stage, unless that fails. "], "molecules": {"AlCl3": {"spin": "singlet", "reacting_bonds": ["Al–Cl 2.07 Å, order 1.27"], "charges_e": ["Al +0.54"], "dipole_D": 0.0, "symmetry_number": 6}, "Al(N(CH3)2)3": {"spin": "singlet", "reacting_bonds": ["Al–N 1.78 Å, order 1.11"], "charges_e": ["Al +0.58"], "dipole_D": 0.0, "symmetry_number": 6}, "Al(N(CH3)2)Cl2": {"spin": "singlet", "reacting_bonds": ["Al–N 1.75 Å, order 1.25"], "charges_e": ["Al +0.55"], "dipole_D": 2.37, "symmetry_number": 2}, "Al(N(CH3)2)2Cl": {"spin": "singlet", "reacting_bonds": ["Al–Cl 2.10 Å, order 1.13"], "charges_e": ["Al +0.57"], "dipole_D": 2.26, "symmetry_number": 2}}, "reaction_enthalpy_at_298_K_kJ_mol": {"ωB97M-V": -30.4, "PW6B95-D3(BJ)": -30.4, "PBE0-D3(BJ)": -31.8, "r²SCAN-D4": -30.3, "range": "1.5 kJ/mol, 5% of their mean size", "signs": "agree"}, "of_which_zero_point_kJ_mol": 2.1, "reaction_entropy_at_298_K_J_mol_K": 20.6, "ωB97M-V_reaction_free_energy_at_1_bar_kJ_mol": {"100 °C": -38.0, "200 °C": -40.0, "300 °C": -42.0, "400 °C": -44.0}, "paths": [{"whole_spin": "singlet", "tries": 100, "path": "The lowest found. A lower one may exist.", "stages": [{"no_barrier": "On the potential the free reactants can fall together into an intermediate with both the old and the new bonds with no barrier. ωB97X-D3(BJ) single points at 23 places on that approach, from +3 to -248 kJ/mol over those molecules in their lowest spins, show none over 4 kJ/mol, though one between two of them wouldn't show, and that functional and basis tend to bind more than ωB97M-V does."}, {"no_barrier": "On the potential the free products can fall together into an intermediate with both the old and the new bonds with no barrier. ωB97X-D3(BJ) single points at 25 places on that approach, from +4 to -215 kJ/mol over those molecules in their lowest spins, show none over 4 kJ/mol, though one between two of them wouldn't show, and that functional and basis tend to bind more than ωB97M-V does."}], "lowest_complexes_found": [{"what": "the products' complex", "enthalpy_over_the_free_reactants_at_298_K_kJ_mol": {"ωB97M-V": -297.3, "PW6B95-D3(BJ)": -295.6, "PBE0-D3(BJ)": -298.2, "r²SCAN-D4": -290.1, "range": "8.1 kJ/mol, 3% of their mean size", "signs": "agree"}, "entropy_at_298_K_J_mol_K": -204.7, "parting": ["Al–Cl 4.36 Å, order 0.00", "Al–N 1.96 Å, order 0.67"], "forming": ["Al–N 1.92 Å, order 0.72", "Al–Cl 2.13 Å, order 1.17"], "other_bonds_between_the_two": ["Al–N 1.92 Å, order 0.72"], "charge_on_the_first_reactants_atoms_e": -0.24}, {"what": "an intermediate with both the old and the new bonds", "enthalpy_over_the_free_reactants_at_298_K_kJ_mol": {"ωB97M-V": -208.7, "PW6B95-D3(BJ)": -208.0, "PBE0-D3(BJ)": -211.1, "r²SCAN-D4": -204.1, "range": "7.0 kJ/mol, 3% of their mean size", "signs": "agree"}, "entropy_at_298_K_J_mol_K": -181.1, "parting": ["Al–Cl 2.24 Å, order 0.76", "Al–N 1.97 Å, order 0.65"], "forming": ["Al–N 1.90 Å, order 0.77", "Al–Cl 2.33 Å, order 0.56"], "charge_on_the_first_reactants_atoms_e": -0.08}, {"what": "the reactants' complex", "enthalpy_over_the_free_reactants_at_298_K_kJ_mol": {"ωB97M-V": -42.1, "PW6B95-D3(BJ)": -48.5, "PBE0-D3(BJ)": -48.9, "r²SCAN-D4": -44.4, "range": "6.8 kJ/mol, 15% of their mean size", "signs": "agree"}, "entropy_at_298_K_J_mol_K": -160.1, "parting": ["Al–Cl 2.12 Å, order 1.04", "Al–N 1.81 Å, order 0.98"], "forming": ["Al–N 3.33 Å, order 0.04", "Al–Cl 2.66 Å, order 0.28"], "other_bonds_between_the_two": ["Al–C 2.54 Å, order 0.24", "Al–H 1.94 Å, order 0.21"], "charge_on_the_first_reactants_atoms_e": -0.02}]}], "rates": {"no_saddle": "The methods enter only by the reaction's free energy, so their agreement says nothing of the rate's error.", "°C": [100, 200, 300, 400], "log10_rate_constant_cm3_per_molecule_and_s": {"hard spheres": [-9.6, -9.5, -9.5, -9.5]}, "ωB97M-V_log10_chance_per_collision": [0.0, 0.0, 0.0, 0.0], "ωB97M-V_limited_at_300_°C_by": "the reactants' meeting, so this is only a ceiling, and the need to line up can make the real rate far lower"}, "doubts": ["Some of these results are doubtful; see the notes after them."], "notes_on_the_results": {"doubts": ["At 100 °C and 1 bar a complex's free energy in ωB97M-V is 183 kJ/mol under both the free reactants' and the products'. So once collisions have cooled it the pair can be held there, and the products may come far more slowly than this rate, which counts only free reactants."]}, "run_times": ["search over shapes, conformers and spins, with the learned potential OrbMol-v2, 3 runs (4 to 20 atoms): 13 to 57 s each on 4 vCPUs (AMD EPYC).", "ωB97X-D3(BJ) relaxations and vibrations, and single points in four functionals, in PySCF (4 atoms): 68 s on 4 vCPUs (AMD EPYC).", "search over shapes, conformers and spins, with the learned potential OrbMol-v2 (28 atoms): 123 s on 16 vCPUs (AMD EPYC).", "ωB97X-D3(BJ) relaxations and vibrations, and single points in four functionals, in PySCF (28 atoms): 1,302 s on 16 vCPUs (AMD EPYC).", "ωB97X-D3(BJ) relaxations and vibrations, and single points in four functionals, in PySCF, 2 runs (12 to 20 atoms): 352 to 1,005 s each on 8 vCPUs (AMD EPYC).", "search for a reaction's path, with the learned potential OrbMol-v2 (32 atoms): 794 s on 16 vCPUs (Intel Xeon).", "ωB97X-D3(BJ) single points along a path, in PySCF, 2 runs (32 atoms): 1,234 to 1,243 s each on 32 vCPUs (AMD EPYC, Intel Xeon).", "ωB97X-D3(BJ) relaxation of a complex, its vibrations, and single points in four functionals, in PySCF, 3 runs (32 atoms): 3,278 to 4,466 s each on 32 vCPUs (AMD EPYC, Intel Xeon)."]}